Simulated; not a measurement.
{"reaction": "B(CH3)3 + Zn(C2H5)2 → B(CH2CH3)(CH3)2 + Zn(C2H5)(CH3)", "what": "Exchange of ligands in the gas: CH3 on B changes places with C2H5 on the Zn of Zn(C2H5)2.", "about": "One reaction of two uncharged molecules in the gas. The first is a precursor for atomic layer or chemical vapour deposition, a fragment of one or the product of its earlier exchanges, and the other a co-reactant, etchant, by-product or radical that it may meet. Such reactions run where doses overlap, and are only analogues of those on a surface. The reaction was listed by rule, so the same pair may react faster in another way, and its molecules may never have been made. Each is taken as a monomer, though some, such as BH3 and many of Al's, dimerise. Formulas show which atoms are joined, and no multiple bonds.", "method": {"program": "PySCF 2.15.1, in Gaussian basis sets with density fitting. Elements beyond Kr have scalar-relativistic core potentials, and lighter ones no relativity.", "search": "The learned potential OrbMol-v2 searched each molecule's shapes, conformers and spins. It sought the path from random guesses with the bonds half made, and by drawing the free molecules together, and followed each saddle down on both sides. Isomers of one complex are taken to interconvert freely.", "structures": "The lowest few forms of each molecule and the lowest path's saddles were relaxed in ωB97X-D3(BJ), in def2-TZVP with def2-SVP on C and H. So were that path's intermediates, and the reactants' complex and the deepest one where the potential binds them by over 34 kJ/mol, in one whole spin. That functional also gave the harmonic vibrations (by finite differences), the dipoles, the Mayer bond orders and the Hirshfeld charges, whose free atoms are spherical, spin-restricted Hartree–Fock ones.", "energies": "Single points on those structures in def2-TZVPD, with no counterpoise correction. ωB97M-V is the main method, and each molecule has the spin that is lowest in it. Open shells are unrestricted, and so is a singlet saddle, pair's complex or molecule with a partly filled d shell, where ωB97X-D3(BJ) finds that lower. Those states were tested for stability only in that functional, from which the others start. The d⁰ molecules of Cr, Ru and Os were tested too, unless a doubt says otherwise, but are taken as open shells only where all four functionals prefer that by 8 kJ/mol or more, since exact exchange favours it. Other singlet molecules are restricted and untested. r²SCAN has no exact exchange, and usually puts barriers too low. Spin–orbit coupling is left out, but for the levels of free O, OH and halogen atoms, which are from separate first-order PBE0 runs in our DFT code.", "CCSD(T)": "On restricted Hartree–Fock orbitals with a frozen core, in def2-TZVPP, plus MP2's change on going to def2-QZVPP. It isn't extrapolated to a complete basis. Transition metals' outer s and p shells, and the d shells of Ga to Br and In to I, are correlated in these valence bases with no counterpoise correction, which overbinds their saddles and complexes (by up to 26 kJ/mol, or 39%, in a few tests in MP2).", "thermal_terms": "Ideal gases at 1 bar, of rigid rotors with unscaled harmonic vibrations, each in one conformer. The entropy of modes under about 100 cm⁻¹ is damped by Grimme's formula. All the methods share these terms.", "rates": "Transition-state theory from the free reactants over each saddle, with Eckart's tunnelling. That is in series with their meeting, as hard spheres 5 Å across, and with the products' parting, by detailed balance with such a meeting (or for a single product, with its falling apart at kT/h). They're forward rates, in the limit of high pressure, with any complex in a steady state. An error of 10 kJ/mol changes one eightfold at 300 °C. The shared entropies' error can be tenfold too, and isn't in the spread."}, "known_errors": ["Against measurements on small molecules, ωB97M-V missed three of our five marks. Its reaction enthalpies are off by 7 kJ/mol on average (8%) in 27 cases with no transition metal, which passed, and by 20 (24%) in 14 with one, which missed. Its 16 rates of abstraction are off threefold on average, which passed. Its 12 other rates are off twentyfold, and their changes between like cases by 106%, which missed. The worst are its only two of transition metals: Ti(NMe2)4 with NH3 is ten million times too slow, for no known reason, and Fe(CO)4 with H2, which changes spin, 20,000 times too fast. Its 20 activation energies are off by 7 kJ/mol (42%), which missed. In that order CCSD(T), which lacks that Ti case, is off by 6%, 16%, elevenfold, eightfold and 21%. Four more cases have no calculated rate. Nearly all the rates are of silanes and germanes, and none is of Mo, W, Ru, Rh or Ir, nor of an exchange between centres, a silylation, an addition to an oxo or a transfer of O.", "In 47 random cases with a rate, most of them small, a separate search from other random starts gave one over ten times higher in 1 (2%), by 300,000 times, and over ten times lower in 2.", "DFT refines only the potential's lowest saddle for a stage, unless that fails. "], "molecules": {"B(CH3)3": {"spin": "singlet", "reacting_bonds": ["B–C 1.58 Å, order 1.19"], "charges_e": ["B +0.20"], "dipole_D": 0.02, "symmetry_number": 6}, "Zn(C2H5)2": {"spin": "singlet", "reacting_bonds": ["Zn–C 1.96 Å, order 0.97"], "charges_e": ["Zn +0.48"], "dipole_D": 0.13, "symmetry_number": 2}, "B(CH2CH3)(CH3)2": {"spin": "singlet", "reacting_bonds": ["B–C 1.58 Å, order 1.11"], "charges_e": ["B +0.20"], "dipole_D": 0.04, "symmetry_number": 1}, "Zn(C2H5)(CH3)": {"spin": "singlet", "reacting_bonds": ["Zn–C 1.94 Å, order 1.01"], "charges_e": ["Zn +0.48"], "dipole_D": 0.09, "symmetry_number": 1}}, "reaction_enthalpy_at_298_K_kJ_mol": {"ωB97M-V": -13.6, "PW6B95-D3(BJ)": -12.2, "PBE0-D3(BJ)": -12.0, "r²SCAN-D4": -12.0, "CCSD(T)": -11.2, "range": "2.4 kJ/mol, 20% of their mean size", "signs": "agree"}, "of_which_zero_point_kJ_mol": -0.3, "reaction_entropy_at_298_K_J_mol_K": 8.0, "ωB97M-V_reaction_free_energy_at_1_bar_kJ_mol": {"100 °C": -16.9, "200 °C": -18.2, "300 °C": -19.5, "400 °C": -21.0}, "paths": [{"whole_spin": "singlet", "tries": 192, "path": "The lowest found. A lower one may exist.", "stages": [{"imaginary_mode_cm-1": "222i", "enthalpy_over_the_free_reactants_at_298_K_kJ_mol": {"ωB97M-V": 15.1, "PW6B95-D3(BJ)": 13.1, "PBE0-D3(BJ)": 10.9, "r²SCAN-D4": 8.9, "range": "6.2 kJ/mol, 52% of their mean size", "signs": "agree"}, "of_which_zero_point_kJ_mol": 10.0, "entropy_at_298_K_J_mol_K": -202.0, "parting": ["B–C 1.63 Å, order 1.13", "Zn–C 2.03 Å, order 0.75"], "forming": ["B–C 2.23 Å, order 0.32", "Zn–C 2.53 Å, order 0.11"], "other_bonds_between_the_two": ["B–Zn 2.28 Å, order 0.12"], "charge_on_the_first_reactants_atoms_e": -0.16, "structure_Å": "C 0.00 0.00 0.00; H 0.78 0.77 -0.11; H 0.52 -0.97 0.11; H -0.52 -0.09 -0.97; B -0.86 0.16 1.37; C -2.16 -0.81 1.53; H -2.76 -0.55 2.41; H -2.85 -0.93 0.68; H -1.75 -1.82 1.70; C 0.05 0.26 2.68; H -0.53 0.38 3.61; H 0.61 -0.69 2.77; H 0.80 1.06 2.64; Zn -2.26 1.13 -0.14; C -1.64 2.25 1.44; H -1.64 1.98 2.50; H -2.62 2.78 1.33; C -0.51 3.22 1.10; H -0.52 4.11 1.75; H -0.58 3.59 0.06; H 0.47 2.75 1.21; C -3.29 0.83 -1.77; H -4.35 0.76 -1.49; H -3.23 1.73 -2.42; C -2.87 -0.41 -2.57; H -2.92 -1.33 -1.95; H -3.52 -0.58 -3.45; H -1.84 -0.33 -2.94"}, {"imaginary_mode_cm-1": "220i", "enthalpy_over_the_free_reactants_at_298_K_kJ_mol": {"ωB97M-V": 6.2, "PW6B95-D3(BJ)": 5.1, "PBE0-D3(BJ)": 3.3, "r²SCAN-D4": 1.7, "range": "4.5 kJ/mol, of values near zero", "signs": "too near zero to tell"}, "of_which_zero_point_kJ_mol": 9.9, "entropy_at_298_K_J_mol_K": -203.1, "parting": ["B–C 2.16 Å, order 0.36", "Zn–C 2.51 Å, order 0.09"], "forming": ["B–C 1.63 Å, order 1.03", "Zn–C 2.03 Å, order 0.79"], "other_bonds_between_the_two": ["B–Zn 2.27 Å, order 0.15"], "charge_on_the_first_reactants_atoms_e": -0.21, "structure_Å": "C 0.00 0.00 0.00; H 0.90 -0.61 -0.15; H 0.12 0.91 -0.62; H -0.01 0.33 1.05; B -1.36 -0.71 -0.43; C -1.19 -2.33 0.98; H -1.57 -3.28 1.43; H -0.18 -2.57 0.64; H -1.14 -1.62 1.81; C -2.70 0.13 -0.04; H -2.66 1.05 -0.65; H -2.70 0.43 1.02; H -3.69 -0.31 -0.26; Zn -2.82 -2.44 -0.23; C -1.36 -1.33 -1.95; H -2.34 -1.70 -2.32; H -1.22 -0.41 -2.56; C -0.28 -2.35 -2.30; H 0.72 -1.99 -2.00; H -0.44 -3.31 -1.78; H -0.25 -2.57 -3.38; C -4.50 -3.22 -0.85; H -5.26 -3.03 -0.07; H -4.40 -4.31 -0.90; C -4.99 -2.67 -2.20; H -5.11 -1.57 -2.18; H -4.29 -2.91 -3.02; H -5.97 -3.09 -2.49"}], "lowest_complexes_found": [{"what": "an intermediate with both the old and the new bonds", "enthalpy_over_the_free_reactants_at_298_K_kJ_mol": {"ωB97M-V": 1.0, "PW6B95-D3(BJ)": -2.2, "PBE0-D3(BJ)": -6.9, "r²SCAN-D4": -4.0, "range": "7.9 kJ/mol, of values near zero", "signs": "too near zero to tell"}, "entropy_at_298_K_J_mol_K": -197.9, "parting": ["B–C 1.72 Å, order 0.94", "Zn–C 2.32 Å, order 0.20"], "forming": ["B–C 1.70 Å, order 0.93", "Zn–C 2.27 Å, order 0.30"], "other_bonds_between_the_two": ["H–Zn 2.09 Å, order 0.12", "B–Zn 2.12 Å, order 0.16", "C–Zn 2.32 Å, order 0.20"], "charge_on_the_first_reactants_atoms_e": -0.25}]}], "rates": {"°C": [100, 200, 300, 400], "log10_rate_constant_cm3_per_molecule_and_s": {"ωB97M-V": [-19.0, -18.3, -17.8, -17.5], "PW6B95-D3(BJ)": [-18.7, -18.1, -17.7, -17.3], "PBE0-D3(BJ)": [-18.4, -17.9, -17.5, -17.1], "r²SCAN-D4": [-18.2, -17.7, -17.3, -17.0], "range": [0.8, 0.6, 0.5, 0.5]}, "ωB97M-V_log10_chance_per_collision": [-9.6, -8.9, -8.5, -8.1], "ωB97M-V_limited_at_300_°C_by": "a saddle", "ωB97M-V_tunnelling_factor_at_the_highest_saddle": [1.0, 1.0, 1.0, 1.0]}, "run_times": ["search over shapes, conformers and spins, with the learned potential OrbMol-v2, 4 runs (12 to 16 atoms): 16 to 46 s each on 4 vCPUs (AMD EPYC, Intel Xeon).", "ωB97X-D3(BJ) relaxations and vibrations, and single points in four functionals, in PySCF, 3 runs (12 to 16 atoms): 238 to 392 s each on 4 vCPUs (AMD EPYC, Intel Xeon).", "ωB97X-D3(BJ) relaxations and vibrations, and single points in four functionals, in PySCF (15 atoms): 303 s on 8 vCPUs (AMD EPYC).", "search for a reaction's path, with the learned potential OrbMol-v2, 2 runs (28 atoms): 1,251 to 1,486 s each on 16 vCPUs (AMD EPYC).", "ωB97X-D3(BJ) saddle search and vibrations, and single points in four functionals, in PySCF, 2 runs (28 atoms): 2,836 to 2,927 s each on 8 vCPUs (AMD EPYC).", "ωB97X-D3(BJ) relaxation of a complex, its vibrations, and single points in four functionals, in PySCF (28 atoms): 3,021 s on 8 vCPUs (AMD EPYC).", "CCSD(T) in a triple-zeta basis, and MP2 in that and a quadruple-zeta one, in PySCF, 2 runs (12 to 13 atoms): 343 to 575 s each on 8 vCPUs (AMD EPYC).", "CCSD(T) in a triple-zeta basis, and MP2 in that and a quadruple-zeta one, in PySCF, 2 runs (15 to 16 atoms): 435 to 1,568 s each on 16 vCPUs (AMD EPYC)."]}